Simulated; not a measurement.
{"formula": "Ag3In2(AsO4)3", "space_group": "C2/c", "property": "elastic stiffness", "method": {"name": "r²SCAN, from the stresses under strains of about 1% with the atoms relaxed, at 0 K", "program": "dft", "known_error": "In our tests of r²SCAN on semiconductors and insulators without moments, the bulk modulus was typically 6% from the measured one (167 crystals), and the shear modulus 4%, mostly too high (57)."}, "notes": ["The constants are the independent ones, in Voigt's notation, with x along a and y in the plane of a and b.", "The first three moduli are a polycrystal's, as Hill's means of Reuss's and Voigt's bounds, and they give the sound speeds and the Debye temperature. The hydrostatic bulk modulus is a single crystal's, in the limit of zero pressure. The minimum conductivity is Cahill's estimate of what vibrations alone would carry in the same solid fully disordered, at high temperature, and isn't the crystal's.", "An elastically stable crystal can still have unstable vibrations.", "The remaining notes are on the crystal's structure and ground state.", "r²SCAN puts Cu's and Ag's filled d levels too high, so such a compound's gap is typically 0.8 to 1.5 eV too narrow, and can close."], "values": {"bulk_modulus_GPa": 89.6, "shear_modulus_GPa": 32.7, "young_modulus_GPa": 87.4, "poisson_ratio": 0.34, "elastically_stable": true, "elastic_constants_GPa": {"C11": 131, "C12": 53.7, "C13": 77.9, "C22": 132, "C23": 69.3, "C33": 169, "C44": 32.8, "C55": 37.9, "C66": 22.7, "C15": 17.8, "C25": 7.1, "C35": -0.5, "C46": -2.4}, "density_g_per_cm3": 6.02, "hydrostatic_bulk_modulus_GPa": 86.5, "bulk_modulus_bounds_GPa": [86.5, 92.6], "shear_modulus_bounds_GPa": [31.3, 34.1], "universal_anisotropy_index": 0.51, "bulk_over_shear_modulus": 2.74, "young_moduli_along_x_y_z_GPa": [83.5, 98.0, 106], "linear_compressibilities_along_x_y_z_per_TPa": [5.17, 4.86, 1.54], "longitudinal_sound_speed_km_per_s": 4.7, "transverse_sound_speed_km_per_s": 2.33, "mean_sound_speed_km_per_s": 2.62, "debye_temperature_K": 328, "minimum_lattice_thermal_conductivity_W_per_m_K": 0.92}, "structure": {"cell": {"a": 12.744, "b": 13.295, "c": 6.879, "beta": 113.31}, "sites": [["Ag", "4a", 0, 0, 0], ["Ag", "4e", 0, 0.2197, 0.25], ["Ag", "4e", 0, 0.481, 0.25], ["In", "8f", 0.2219, 0.3437, 0.1425], ["As", "4e", 0, 0.7748, 0.25], ["As", "8f", 0.2398, 0.397, 0.6342], ["O", "8f", 0.0483, 0.2997, 0.9674], ["O", "8f", 0.0986, 0.1457, 0.727], ["O", "8f", 0.1262, 0.0743, 0.3237], ["O", "8f", 0.1605, 0.4969, 0.1187], ["O", "8f", 0.1712, 0.335, 0.4029], ["O", "8f", 0.2343, 0.3224, 0.833]], "relaxed_in": "r²SCAN", "starting_structure": "a guess, made by putting other elements into another crystal's structure, and relaxing or resizing it with learned potentials"}, "ground_state": {"method": "r²SCAN", "program": "dft", "energy_above_hull_meV_per_atom": 0, "magnetic_order": "none"}, "run_times": {"this_property": ["r²SCAN relaxation in a fixed cell for the elastic constants, 9 runs (40 atoms, 120 k-points): from 58 s (1 step) to 6.2 min (6 steps) on 16 vCPUs (Intel Xeon), summing to 33 min.", "r²SCAN single point for the elastic constants (40 atoms, 120 k-points): 32 s on 16 vCPUs (Intel Xeon).", "Together these used 8.9 vCPU-hours."]}}